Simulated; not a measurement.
{"material": "P4₂/n Zr₃Ge(110) on F-43m LiZnP(110)", "family": "metals on semiconductors and insulators", "design": {"substrate": "LiZnP", "film": "Zr3Ge", "fit": 1}, "method": "One abrupt interface between two stoichiometric slabs in vacuum, at 0 K, with the film strained to the substrate. Indices are on the axes of each space group's standard setting. Each crystal was relaxed beforehand in r²SCAN+rVV10 in VASP. The learned potential PET-MAD ranked its faces and endings, and with D3 chose the arrangement, and but for magnetic metals and some other magnets set the film's thinning and inner displacements and each slab's far face, which DFT holds as they are. r²SCAN+rVV10 in our DFT code (PAW, 480 eV, dipole correction) relaxed up to 6 Å on each side of the interface, and the same atoms of each slab alone, for up to three pairs of endings. The values are those of the pair with the highest work of separation less the cost of its two cuts, which is the potential's less what the bare slabs gain in DFT. Band edges are those of the unstrained bulk crystals in HSE06, plus any spin–orbit shift from r²SCAN in VASP, lined up by the atoms' potentials in each slab's middle, and followed to the interface along any field there.", "check_against_measurements": {"summary": "The barriers were compared with published measurements on 249 pairs, whatever face was measured and with a pair's two barriers related by its measured gap, and were 0.45 eV off for electrons and 0.53 for holes (root mean square), with the largest misses on wide gaps. Their differences between two substrates under one metal beat predicting none, though for electrons only narrowly without the gaps of over 5 eV, but those between two metals on one substrate didn't: they were 0.44 eV off against 0.38, though 70% of those measured at 0.2 eV or more had the right sign. The works were compared with those of 62 pairs, mostly from liquid drops on ceramics or glass and then raised by 28% (the median by which the solid metals' calculated surface energies exceed their liquids' measured surface tensions), and were 0.76 J/m² too high on average, most of all on nitrides, SiC and diamond, and their differences were worse than predicting none (1.04 against 0.54 J/m²). The dipole is unchecked. Where two metals' barriers were calculated to differ by 0.65 eV or more, the measured difference was typically a third of that, so a ranking of metals is the calculation's, and may not hold in real contacts. The 25 electron barriers that were calculated at 0.6 eV or less, with 1.5 eV or more for holes, were 0.5 eV too low on average. About a fifth of the library was added after this comparison: most of its magnets, ordered alloys and semimetals, every crystal of over 24 atoms, and those with Pr, Nd or a noble gas. Eleven electron barriers with those metals, seven of them Cr's, were then 0.77 eV off, or 0.43 without Cr on BN, which was 2.2 eV too low. Three more were stopped unfinished.", "properties": {"electron barrier": {"bar": "missed, with an error in a change of substrate of 0.63 eV, against a bar of 0.40 and 1.31 for predicting no change", "least_change_taken_as_resolved": "0.65 eV"}, "hole barrier": {"bar": "missed, with an error in a change of substrate of 0.80 eV, against a bar of 0.40 and 1.71 for predicting no change", "least_change_taken_as_resolved": "0.8 eV"}}, "failed": {"a barrier's change between two metals on one substrate": "an error of 0.44 eV, against a bar of 0.40 and 0.38 for predicting no change", "work of separation": "an error in a change of 1.04 J/m², against a bar of 0.45 and 0.54 for predicting no change"}}, "known_limit": "Against measurements of liquid metals on crystals with a gap, this method's works of separation did worse than predicting no change. They are those of ideal, clean faces, and can be many times the measured ones, above all on diamond, SiC and nitrides. Our DFT code often warns that a k-mesh, which is shifted off Γ, lacks the crystal's symmetry. For 107 bulk crystals with that warning, the HSE06 gaps were within 0.1 eV of VASP's. Its effect on the slabs is untested.", "warnings": ["Only those faces of Zr₃Ge that have small cells were tried, so it may have one of lower energy.", "Nothing tests how far the two crystals would react in time, or whether this interface could be grown. Other faces, endings or oxygen contents can give very different values."], "caution": "Some of these results are doubtful; see the notes after them.", "substrate": {"formula": "LiZnP", "space_group": "F-43m", "lattice_lengths_A": [5.689, 5.689, 5.689], "face": "(110)", "cells_in_the_ending": 1, "outer_planes_before_relaxing": "LiZnP, LiZnP at 2.0 Å", "on_the_relaxed_bare_face": "each element's outermost atom lies at a depth of 0.0 Å for Li, 0.2 Å for P and 0.7 Å for Zn", "hse06_gap_eV": 1.85, "r2scan_rvv10_gap_without_spin_orbit_coupling_eV": 1.52, "spin_orbit_coupling_included": true, "bare_ionisation_energy_eV": 4.46, "bare_electron_affinity_eV": 2.61}, "film": {"formula": "Zr3Ge", "space_group": "P4_2/n", "lattice_lengths_A": [11.079, 11.079, 5.46], "face": "(110)", "cells_in_the_ending": 1, "outer_planes_before_relaxing": "Zr₄, Zr₄ at 0.5 Å, Zr₂ at 1.8 Å, Ge₂ at 2.3 Å", "on_the_relaxed_bare_face": "each element's outermost atom lies at a depth of 0.0 Å for Zr and 2.2 Å for Ge", "note": "The lattice lengths are the unstrained crystal's, and the bare levels the strained film's.", "bare_work_function_eV": 3.77}, "fit": "1 cell of Zr₃Ge(110) on 4 of LiZnP(110), with [001] along [001], in 91.6 Å² and 196 atoms; the film is strained by +4.2% and +2.7% in the plane and −2.5% along its normal", "values": {"electron_barrier_eV": 0.47, "hole_barrier_eV": 1.38, "work_of_separation_J_per_m2": 2.63, "shortest_distance_across_A": 2.62, "interface_dipole_eV": 0.7}, "standard_errors": {}, "definitions": {"electron_barrier_eV": "The substrate's conduction edge less the Fermi level.", "hole_barrier_eV": "The Fermi level less the substrate's valence edge.", "work_of_separation_J_per_m2": "The energy to part the interface into two relaxed slabs, with the film still strained.", "shortest_distance_across_A": "The shortest distance between an atom of the substrate and one of the film.", "interface_dipole_eV": "How far joining raises the film's levels against the substrate's, from where a common vacuum level puts them."}, "search": ["the learned potential PET-MAD, with D3's dispersion, relaxed 48 placings of 3 pairs of endings, and has a work of separation of 2.77 J/m² for this one", "LiZnP ends, before relaxing and in one cell of its face, in LiZnP, LiZnP at 2.0 Å", "Zr₃Ge ends, before relaxing and in one cell of its face, in Zr₄, Zr₄ at 0.5 Å, Zr₂ at 1.8 Å, Ge₂ at 2.3 Å"], "other_endings": ["in the same DFT with Zr₃Ge ending in Zr₄, Zr₂Ge₂ at 0.5 Å, Ge₂ at 1.1 Å, Zr₂ at 1.6 Å, which ranks 0.72 J/m² behind: electron barrier 0.86 eV, hole barrier 0.99 eV, dipole +0.09 eV and work of separation 1.79 J/m², with a bare work function of 3.56 eV for Zr₃Ge and Zr–P nearest across (its joined cell's furthest atom, of Li, moved 2.30 Å; less sure, for a rearranged joined cell)", "in the same DFT with Zr₃Ge ending in Zr₂, Ge₂ at 0.5 Å, Zr₂Ge₂ at 1.2 Å, Zr₄ at 1.6 Å, which ranks 0.99 J/m² behind: electron barrier 1.01 eV, hole barrier 0.84 eV, dipole +0.10 eV and work of separation 1.65 J/m², with a bare work function of 3.72 eV for Zr₃Ge and Ge–Zn nearest across (its joined cell's furthest atom, of Li, moved 1.60 Å; less sure, for a rearranged joined cell)"], "bonding": "shortest distance across 2.62 Å (Zr–P, the film's atom first); contacts within 1.17 times their covalent radii and 0.7 Å of both atoms' shortest: Zr–P 15.3 per nm² at 2.62–3.07 Å, Zr–Zn 15.3 per nm² at 2.68–3.21 Å, Zr–Li 8.7 per nm² at 2.87–3.28 Å", "structure": {"cell_A": [[0.0, 5.689, 0.0], [-16.092, 0.0, 0.0], [0.0, 0.0, 50.4]], "symbols": "Li Zn P Li Zn P Li Zn P Li Zn P Li Zn P Li Zn P Li Zn P Li Zn P Li Zn P Li Zn P Li Zn P Li Zn P Li Zn P Li Zn P Li Zn P Li Zn P Li Zn P Li Zn P Li Zn P Li Zn P Li Zn P Li Zn P Li Zn P Li Zn P Li Zn P Li Zn P Li Zn P Li Zn P Li Zn P Li Zn P Li Zn P Li Zn P Li Zn P Li Zn P Li Zn P Li Zn P Li Zn P Li Zn P Li Zn P Li Zn P Li Zn P Li Zn P Li Zn P Li Zn P Zr Zr Ge Ge Zr Zr Ge Ge Zr Zr Zr Zr Zr Zr Zr Zr Ge Ge Zr Zr Ge Ge Zr Zr Zr Zr Zr Zr Zr Zr Zr Zr Zr Zr Ge Ge Zr Zr Ge Ge Zr Zr Zr Zr Zr Zr Zr Zr Ge Ge Zr Zr Ge Ge Zr Zr Zr Zr Zr Zr Zr Zr Zr Zr", "substrate_atoms": 132, "positions_from_the_learned_potential_A": [[-12.07, 5.63, 7.3], [-12.07, 2.5, 7.93], [-10.06, 1.41, 7.49], [-10.06, 2.89, 9.59], [-10.06, 0.05, 9.49], [-12.07, 4.3, 9.48], [-12.07, 5.68, 11.53], [-12.07, 2.83, 11.54], [-10.06, 1.42, 11.54], [-10.06, 2.84, 13.53], [-10.06, 0.0, 13.53], [-12.07, 4.27, 13.53], [-12.07, 0.0, 15.54], [-12.07, 2.84, 15.54], [-10.06, 1.42, 15.54], [-10.06, 2.84, 17.55], [-10.06, 0.0, 17.55], [-12.07, 4.27, 17.55], [-12.07, 0.0, 19.57], [-12.07, 2.84, 19.57], [-10.06, 1.42, 19.57], [-10.06, 2.84, 21.58], [-10.06, 0.0, 21.58], [-12.07, 4.27, 21.58], [-12.08, 0.04, 23.52], [-12.07, 2.81, 23.53], [-10.04, 1.46, 23.63], [-9.96, 2.84, 25.74], [-10.11, 5.55, 25.41], [-12.07, 4.22, 25.44], [-11.85, 1.38, 27.13], [-11.55, 4.04, 27.71], [-10.04, 0.54, 28.51], [-8.04, 5.63, 7.3], [-8.05, 2.5, 7.93], [-6.03, 1.41, 7.49], [-6.03, 2.89, 9.59], [-6.03, 0.05, 9.49], [-8.05, 4.3, 9.48], [-8.04, 5.68, 11.53], [-8.05, 2.83, 11.54], [-6.03, 1.42, 11.54], [-6.03, 2.84, 13.53], [-6.03, 0.0, 13.53], [-8.05, 4.27, 13.53], [-8.05, 0.0, 15.54], [-8.05, 2.84, 15.54], [-6.03, 1.42, 15.54], [-6.03, 2.84, 17.55], [-6.03, 0.0, 17.55], [-8.05, 4.27, 17.55], [-8.05, 0.0, 19.57], [-8.05, 2.84, 19.57], [-6.03, 1.42, 19.57], [-6.03, 2.84, 21.58], [-6.03, 0.0, 21.58], [-8.05, 4.27, 21.58], [-8.03, 0.04, 23.57], [-8.04, 2.9, 23.61], [-6.05, 1.48, 23.62], [-6.03, 2.88, 25.74], [-5.99, 0.06, 25.61], [-8.04, 4.37, 25.67], [-8.16, 0.84, 26.92], [-8.78, 4.13, 28.13], [-5.97, 1.45, 27.7], [-4.02, 5.63, 7.3], [-4.02, 2.5, 7.93], [-2.01, 1.41, 7.49], [-2.01, 2.89, 9.59], [-2.01, 0.05, 9.49], [-4.02, 4.3, 9.48], [-4.02, 5.68, 11.53], [-4.02, 2.83, 11.54], [-2.01, 1.42, 11.54], [-2.01, 2.84, 13.53], [-2.01, 0.0, 13.53], [-4.02, 4.27, 13.53], [-4.02, 0.0, 15.54], [-4.02, 2.84, 15.54], [-2.01, 1.42, 15.54], [-2.01, 2.84, 17.55], [-2.01, 0.0, 17.55], [-4.02, 4.27, 17.55], [-4.02, 0.0, 19.57], [-4.02, 2.84, 19.57], [-2.01, 1.42, 19.57], [-2.01, 2.84, 21.58], [-2.01, 0.0, 21.58], [-4.02, 4.27, 21.58], [-4.07, 0.08, 23.48], [-4.04, 2.84, 23.53], [-2.0, 1.45, 23.58], [-2.03, 2.68, 25.77], [-1.99, 5.39, 25.14], [-4.01, 4.32, 25.46], [-3.77, 0.57, 27.2], [-3.75, 3.65, 27.67], [-1.99, 1.67, 28.43], [-16.09, 5.63, 7.3], [-16.09, 2.5, 7.93], [-14.08, 1.41, 7.49], [-14.08, 2.89, 9.59], [-14.08, 0.05, 9.49], [-16.09, 4.3, 9.48], [-16.09, 5.68, 11.53], [-16.09, 2.83, 11.54], [-14.08, 1.42, 11.54], [-14.08, 2.84, 13.53], [-14.08, 0.0, 13.53], [0.0, 4.27, 13.53], [-16.09, 0.0, 15.54], [0.0, 2.84, 15.54], [-14.08, 1.42, 15.54], [-14.08, 2.84, 17.55], [-14.08, 0.0, 17.55], [-16.09, 4.27, 17.55], [0.0, 0.0, 19.57], [-16.09, 2.84, 19.57], [-14.08, 1.42, 19.57], [-14.08, 2.84, 21.58], [-14.08, 0.0, 21.58], [0.0, 4.27, 21.58], [-16.03, 0.0, 23.54], [-16.08, 2.85, 23.58], [-14.09, 1.43, 23.62], [-14.12, 2.67, 25.85], [-14.07, 5.55, 25.54], [-0.05, 4.18, 25.65], [-0.26, 0.69, 26.9], [-0.56, 3.67, 28.14], [-14.08, 0.83, 27.73], [-1.5, 2.6, 43.09], [-9.55, 5.22, 43.1], [-3.87, 4.01, 42.9], [-11.91, 3.83, 42.9], [-4.28, 1.11, 42.34], [-12.33, 1.03, 42.35], [-15.22, 1.18, 42.36], [-7.18, 0.95, 42.35], [-14.55, 3.95, 41.97], [-6.51, 3.88, 41.97], [-1.44, 5.37, 41.77], [-9.49, 2.46, 41.77], [-0.9, 2.41, 40.19], [-8.95, 5.41, 40.2], [-3.84, 3.7, 40.13], [-11.88, 4.12, 40.13], [-3.22, 0.82, 39.78], [-11.26, 1.31, 39.79], [-14.1, 0.91, 39.78], [-6.06, 1.22, 39.78], [-14.55, 3.71, 39.19], [-6.5, 4.12, 39.19], [-0.96, 5.15, 38.67], [-9.01, 2.67, 38.66], [-4.38, 5.3, 37.48], [-12.42, 2.54, 37.47], [-2.69, 2.29, 37.39], [-10.74, 5.54, 37.4], [-7.7, 5.53, 37.03], [-15.73, 2.3, 37.03], [-6.0, 2.53, 36.95], [-14.05, 5.29, 36.96], [-9.42, 2.69, 35.74], [-1.36, 5.17, 35.75], [-11.9, 4.14, 35.26], [-3.86, 3.71, 35.27], [-12.36, 1.23, 34.69], [-4.29, 0.9, 34.69], [-7.17, 1.3, 34.64], [-15.23, 0.86, 34.64], [-6.53, 4.1, 34.3], [-14.56, 3.76, 34.3], [-9.48, 5.41, 34.2], [-1.43, 2.45, 34.2], [-8.94, 2.42, 32.59], [-0.91, 5.43, 32.58], [-11.9, 3.85, 32.5], [-3.86, 3.99, 32.49], [-11.24, 0.91, 32.16], [-3.2, 1.23, 32.15], [-6.12, 0.72, 32.05], [-14.16, 1.44, 32.07], [-6.5, 3.54, 31.5], [-14.55, 4.3, 31.53], [-9.03, 5.11, 30.88], [-1.0, 2.75, 30.88], [-12.46, 5.68, 29.77], [-4.41, 2.16, 29.79], [-10.77, 2.59, 29.94], [-2.73, 5.25, 29.91], [-15.75, 0.21, 29.66], [-7.72, 1.96, 29.61], [-13.86, 2.92, 29.27], [-5.89, 4.95, 29.21]], "relaxed_positions_A": [[-12.07, 5.63, 7.3], [-12.07, 2.5, 7.93], [-10.06, 1.41, 7.49], [-10.06, 2.89, 9.59], [-10.06, 0.05, 9.49], [-12.07, 4.3, 9.48], [-12.07, 5.68, 11.53], [-12.07, 2.83, 11.54], [-10.06, 1.42, 11.54], [-10.06, 2.84, 13.53], [-10.06, 0.0, 13.53], [-12.07, 4.27, 13.53], [-12.07, 0.0, 15.54], [-12.07, 2.84, 15.54], [-10.06, 1.42, 15.54], [-10.06, 2.84, 17.55], [-10.06, 0.0, 17.55], [-12.07, 4.27, 17.55], [-12.07, 0.0, 19.57], [-12.07, 2.84, 19.57], [-10.06, 1.42, 19.57], [-10.06, 2.84, 21.58], [-10.06, 0.0, 21.58], [-12.07, 4.27, 21.58], [-12.09, 0.01, 23.55], [-12.07, 2.8, 23.55], [-10.04, 1.45, 23.62], [-9.96, 2.83, 25.78], [-10.1, 5.5, 25.4], [-12.08, 4.19, 25.46], [-11.88, 1.45, 27.17], [-11.55, 4.08, 27.78], [-10.12, 0.46, 28.52], [-8.04, 5.63, 7.3], [-8.05, 2.5, 7.93], [-6.03, 1.41, 7.49], [-6.03, 2.89, 9.59], [-6.03, 0.05, 9.49], [-8.05, 4.3, 9.48], [-8.04, 5.68, 11.53], [-8.05, 2.83, 11.54], [-6.03, 1.42, 11.54], [-6.03, 2.84, 13.53], [-6.03, 0.0, 13.53], [-8.05, 4.27, 13.53], [-8.05, 0.0, 15.54], [-8.05, 2.84, 15.54], [-6.03, 1.42, 15.54], [-6.03, 2.84, 17.55], [-6.03, 0.0, 17.55], [-8.05, 4.27, 17.55], [-8.05, 0.0, 19.57], [-8.05, 2.84, 19.57], [-6.03, 1.42, 19.57], [-6.03, 2.84, 21.58], [-6.03, 0.0, 21.58], [-8.05, 4.27, 21.58], [-8.02, 0.02, 23.6], [-8.04, 2.9, 23.64], [-6.04, 1.47, 23.61], [-6.04, 2.88, 25.77], [-6.0, 0.07, 25.64], [-8.03, 4.35, 25.7], [-8.2, 0.8, 27.01], [-8.78, 4.08, 28.18], [-6.0, 1.44, 27.71], [-4.02, 5.63, 7.3], [-4.02, 2.5, 7.93], [-2.01, 1.41, 7.49], [-2.01, 2.89, 9.59], [-2.01, 0.05, 9.49], [-4.02, 4.3, 9.48], [-4.02, 5.68, 11.53], [-4.02, 2.83, 11.54], [-2.01, 1.42, 11.54], [-2.01, 2.84, 13.53], [-2.01, 0.0, 13.53], [-4.02, 4.27, 13.53], [-4.02, 0.0, 15.54], [-4.02, 2.84, 15.54], [-2.01, 1.42, 15.54], [-2.01, 2.84, 17.55], [-2.01, 0.0, 17.55], [-4.02, 4.27, 17.55], [-4.02, 0.0, 19.57], [-4.02, 2.84, 19.57], [-2.01, 1.42, 19.57], [-2.01, 2.84, 21.58], [-2.01, 0.0, 21.58], [-4.02, 4.27, 21.58], [-4.08, 0.07, 23.51], [-4.03, 2.85, 23.56], [-2.0, 1.44, 23.58], [-2.03, 2.64, 25.84], [-1.99, 5.33, 25.07], [-4.0, 4.31, 25.5], [-3.79, 0.58, 27.21], [-3.7, 3.66, 27.74], [-2.02, 1.67, 28.46], [-16.09, 5.63, 7.3], [-16.09, 2.5, 7.93], [-14.08, 1.41, 7.49], [-14.08, 2.89, 9.59], [-14.08, 0.05, 9.49], [-16.09, 4.3, 9.48], [-16.09, 5.68, 11.53], [-16.09, 2.83, 11.54], [-14.08, 1.42, 11.54], [-14.08, 2.84, 13.53], [-14.08, 0.0, 13.53], [0.0, 4.27, 13.53], [-16.09, 0.0, 15.54], [0.0, 2.84, 15.54], [-14.08, 1.42, 15.54], [-14.08, 2.84, 17.55], [-14.08, 0.0, 17.55], [-16.09, 4.27, 17.55], [0.0, 0.0, 19.57], [-16.09, 2.84, 19.57], [-14.08, 1.42, 19.57], [-14.08, 2.84, 21.58], [-14.08, 0.0, 21.58], [0.0, 4.27, 21.58], [-16.01, -0.02, 23.56], [-16.07, 2.84, 23.6], [-14.08, 1.42, 23.61], [-14.14, 2.67, 25.9], [-14.06, 5.54, 25.57], [-0.05, 4.17, 25.64], [-0.32, 0.58, 26.97], [-0.58, 3.66, 28.23], [-14.11, 0.84, 27.74], [-1.51, 2.6, 43.14], [-9.55, 5.22, 43.15], [-3.87, 4.01, 42.95], [-11.92, 3.82, 42.95], [-4.29, 1.11, 42.39], [-12.33, 1.02, 42.4], [-15.22, 1.18, 42.41], [-7.18, 0.95, 42.4], [-14.56, 3.95, 42.02], [-6.52, 3.88, 42.02], [-1.44, 5.37, 41.82], [-9.49, 2.46, 41.82], [-0.91, 2.41, 40.24], [-8.96, 5.41, 40.25], [-3.84, 3.7, 40.18], [-11.89, 4.11, 40.18], [-3.23, 0.82, 39.83], [-11.27, 1.31, 39.84], [-14.11, 0.91, 39.83], [-6.07, 1.22, 39.82], [-14.55, 3.71, 39.24], [-6.51, 4.11, 39.24], [-0.97, 5.14, 38.71], [-9.01, 2.67, 38.71], [-4.39, 5.29, 37.52], [-12.43, 2.54, 37.52], [-2.7, 2.29, 37.44], [-10.75, 5.53, 37.45], [-7.7, 5.53, 37.08], [-15.73, 2.3, 37.08], [-6.01, 2.53, 37.0], [-14.06, 5.28, 37.01], [-9.42, 2.69, 35.79], [-1.37, 5.17, 35.8], [-11.91, 4.13, 35.31], [-3.87, 3.7, 35.31], [-12.37, 1.22, 34.74], [-4.3, 0.9, 34.74], [-7.18, 1.29, 34.69], [-15.24, 0.86, 34.69], [-6.54, 4.1, 34.35], [-14.57, 3.76, 34.34], [-9.48, 5.4, 34.25], [-1.44, 2.44, 34.25], [-8.94, 2.42, 32.63], [-0.91, 5.42, 32.64], [-11.91, 3.81, 32.53], [-3.86, 4.03, 32.53], [-11.22, 0.86, 32.2], [-3.18, 1.28, 32.2], [-6.13, 0.7, 32.08], [-14.17, 1.45, 32.11], [-6.49, 3.55, 31.55], [-14.55, 4.29, 31.59], [-9.04, 5.13, 30.91], [-1.01, 2.73, 30.94], [-12.49, 5.7, 29.81], [-4.42, 2.14, 29.83], [-10.77, 2.55, 29.98], [-2.73, 5.28, 29.98], [-15.74, 0.22, 29.74], [-7.7, 1.95, 29.68], [-13.85, 2.91, 29.34], [-5.89, 4.96, 29.27]], "largest_force_eV_per_A": 0.028}, "notes_on_the_results": {"warnings": ["The joined cell has rearranged, moving an atom of Zn in LiZnP by 1.5 Å, and another search could end elsewhere."]}, "run_times": ["structure search with the learned potential PET-MAD and D3 (196 atoms): 566 s on 16 vCPUs (AMD EPYC).", "r²SCAN+rVV10 potentials and edges of a bulk crystal in our DFT code (3 atoms): 5 s on 16 vCPUs (AMD EPYC).", "HSE06 band edges of a bulk crystal in our DFT code (3 atoms): 6 s on 16 vCPUs (AMD EPYC).", "r²SCAN+rVV10 relaxation of a slab in our DFT code, 7 runs (64 to 196 atoms): 153 to 1,028 s each on 16 vCPUs (AMD EPYC, Intel Xeon).", "r²SCAN+rVV10 single point of a slab in our DFT code, 3 runs (196 atoms): 168 to 232 s each on 60 vCPUs (AMD EPYC, Intel Xeon).", "r²SCAN+rVV10 single point of a slab in our DFT code, 4 runs (64 to 132 atoms): 60 to 131 s each on 16 vCPUs (AMD EPYC, Intel Xeon)."]}